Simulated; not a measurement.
{"property": "nucleation of a metal on a surface: a small cluster, flat against heaped", "metal": "Pt", "atoms": 4, "substrate": "bare MgO(100)", "series": ["Pt clusters on bare MgO(100), by the number of atoms", "Clusters of 4 atoms on bare MgO(100), by the metal", "Clusters of 4 Pt atoms, by the substrate"], "slab": "The slab was cut from the bulk crystal, with 3 planes, of which the lowest is held. Its back is bare and relaxed. Its cell has 96 atoms.", "method": "Plane-wave PAW DFT, with a dipole correction, a 2×2 k-mesh shifted off Γ and 0.03 eV of Gaussian smearing, from which the energies are extrapolated to none. r²SCAN+rVV10 (cutoff 570 eV) chose the structures. PBEsol (510 eV) and rev-vdW-DF2 (510 eV) relaxed those again wherever they give a value, with no wider search. All are on r²SCAN+rVV10's lattice. HSE06+D3(BJ) (510 eV) gives single points on r²SCAN+rVV10's structures. In the DFT code each final energy had a search for lower electronic states with collinear spins, which doesn't try every magnetic order. There is no spin–orbit, zero-point or thermal term, and no vibrations were calculated. The free atom is in each method's lowest state, which needn't be the real atom's.", "search": "The learned potentials PET-MAD-S v1.6.0 and PET-OMat-S v1.0.0 (with D3) and a third one relaxed 450 random, grown and altered starts, and any that split or came within 4.3 Å of its periodic image was dropped. r²SCAN+rVV10 at 450 eV on a 1×1 k-mesh shifted off Γ began to relax 20 of their low structures, and went on with 3, of which 2 had the full settings. A potential also chose some of the relaxations' steps, but every structure here ends on DFT's own forces (at most 0.06 eV/Å, or 0.08 in the other relaxed methods).", "definitions": "A cluster is heaped if an atom sits on top of others, or stands over 1.2 Å above one and clearly further from the slab, so an upright one counts. Any other is called flat, and can be tilted, puckered or even three-dimensional. Either may be a saddle. One under which a bond of the slab has parted counts apart, as reacted. Reactions, alloying and defects weren't searched for. But for their difference, the energies are of the lower of flat and heaped, and a positive binding is a gain.", "known_errors": "This method missed our own marks against measurements. In r²SCAN+rVV10, dimers' binding on metals had a median error of 47% (0.09 eV; always guessing the measured median gives 34%), too strong in 6 of 14, with the right sign in 10 of 11 changes over 0.1 eV. Lone atoms' binding, nearly all on metals, had a median error of 26% (0.53 eV; always guessing the measured median gives 15%), too strong in 21 of 26, with the right sign in 48 of 62 changes over 0.1 eV. Whether the flat cluster of six is the lower gave the observed wetting in 50 of 59 pairs, and wrongly said 'wets' in 9 and 'does not wet' in 0, while guessing that metals alone are wetted gets 50. No nitride, silica or passivated face was among these. A search of twice the effort from another seed, on 25 random pairs of this sort, ended over 0.1 eV lower for 8 of 129 structures and as much higher for 1 (by at most 1.2 eV, or 11% of that one's binding against free atoms). It found 6 forms that the first hadn't, and missed 3. With a denser mesh (and a metal one layer thicker) or a wider sheet, the binding per atom of 12 clusters of four against free atoms moved by at most 0.09 eV (2%). Heaped less flat moved by at most 0.11 eV (10% of its mean size), but for one case whose new search missed the lowest heap, by 2.0 eV.", "doubts": ["Some of these results are doubtful; see the notes after them."], "note": "Its flat form's atoms differ in height by 0.9 Å, so that form isn't a level layer.", "energies_eV": {"heaped less flat, for the whole cluster (positive if flat is lower)": {"r²SCAN+rVV10": -1.79, "PBEsol": -1.69, "rev-vdW-DF2": -1.48, "HSE06+D3(BJ)": -1.98}, "binding per atom, against lone adatoms": {"r²SCAN+rVV10": 1.23, "PBEsol": 1.29, "rev-vdW-DF2": 1.15, "HSE06+D3(BJ)": 1.05}, "binding of the last atom, against a lone adatom": {"r²SCAN+rVV10": 1.92, "PBEsol": 2.02, "rev-vdW-DF2": 1.78}, "energy per atom over the bulk metal": {"r²SCAN+rVV10": 2.16, "PBEsol": 2.23, "rev-vdW-DF2": 2.1}, "binding per atom, against free atoms": {"r²SCAN+rVV10": 3.94, "PBEsol": 4.18, "rev-vdW-DF2": 3.81, "HSE06+D3(BJ)": 3.63}, "binding against two clusters, of 2 and 2 atoms": {"r²SCAN+rVV10": 3.22, "PBEsol": 3.43, "rev-vdW-DF2": 2.95, "HSE06+D3(BJ)": 2.94}}, "agreement_on_the_sign": {"heaped less flat, for the whole cluster (positive if flat is lower)": "all 4 methods agree", "binding per atom, against lone adatoms": "all 4 methods agree"}, "structures_in_r²SCAN+rVV10": {"surface_cell_ang": [[11.87, 0.0], [0.0, 11.87]], "flat": {"shape": "planar", "raised_atoms": 0, "distances_between_neighbours_ang": [2.41, 2.45, 2.53], "each_atom's_nearest_in_the_slab_ang": ["O 2.17", "Mg 3.16, O 3.16, Mg 3.46", "O 2.15", "O 2.06"], "heights_over_the_clean_slab's_highest_atom_but_H_ang": [2.08, 2.87, 2.05, 2.02], "largest_move_of_a_slab_atom_but_H_ang": 0.25, "bader_charge_e": -0.91, "atoms'_Hirshfeld_moments_muB": [-0.6, -0.4, 0.5, 0.4], "moment_of_the_cell_muB": 0.0, "highest_filled_and_lowest_empty_level_on_the_mesh_from_the_vacuum_eV": [-5.24, -4.49], "binding_within_the_cluster_lifted_off_and_frozen_eV": 9.27, "binding_of_that_frozen_cluster_to_the_slab_eV": 4.72, "distance_to_its_periodic_image_ang": 5.0, "atoms_from_its_middle_ang": ["Pt 3.35 -0.16 -0.17", "Pt 1.18 0.56 0.62", "Pt -1.00 -0.18 -0.21", "Pt -3.53 -0.22 -0.24"], "nearest_slab_atoms_ang": ["O -4.49 -0.21 -2.06", "O -1.43 -0.21 -2.32", "O 4.51 -0.21 -2.01", "Mg 2.93 1.35 -2.26", "Mg -2.89 -1.81 -2.24", "Mg -2.88 1.40 -2.23", "Mg 2.93 -1.74 -2.27", "Mg 0.11 1.33 -2.25", "Mg 0.08 -1.73 -2.29", "O 1.49 -0.22 -2.44"]}, "heaped": {"shape": "three-dimensional", "raised_atoms": 1, "distances_between_neighbours_ang": [2.51, 2.53, 2.53, 2.54, 2.54, 3.13], "each_atom's_nearest_in_the_slab_ang": ["O 2.10", "O 2.15", "Mg 4.12", "O 2.15"], "heights_over_the_clean_slab's_highest_atom_but_H_ang": [2.03, 2.08, 4.03, 2.09], "largest_move_of_a_slab_atom_but_H_ang": 0.12, "bader_charge_e": -0.74, "atoms'_Hirshfeld_moments_muB": [0.8, 0.5, 0.0, 0.5], "moment_of_the_cell_muB": 2.0, "highest_filled_and_lowest_empty_level_on_the_mesh_from_the_vacuum_eV": [-4.83, -3.79], "binding_within_the_cluster_lifted_off_and_frozen_eV": 10.87, "binding_of_that_frozen_cluster_to_the_slab_eV": 4.91, "distance_to_its_periodic_image_ang": 9.4, "atoms_from_its_middle_ang": ["Pt 0.97 0.97 -0.53", "Pt 0.67 -1.54 -0.47", "Pt -0.10 -0.10 1.47", "Pt -1.54 0.67 -0.47"], "nearest_slab_atoms_ang": ["O 1.07 1.07 -2.63", "O -2.04 1.02 -2.54", "O 1.02 -2.04 -2.54", "Mg -0.56 -0.56 -2.59", "Mg 2.56 -0.50 -2.53", "Mg -0.50 2.56 -2.53", "Mg 2.53 2.53 -2.59", "Mg -3.50 -0.53 -2.56", "Mg -0.53 -3.50 -2.56", "Mg 2.51 -3.49 -2.56", "Mg -3.49 2.51 -2.56"]}}, "states_in_HSE06+D3(BJ)": {"flat": {"moment_of_the_cell_muB": 0.0, "highest_filled_and_lowest_empty_level_on_the_mesh_from_the_vacuum_eV": [-5.52, -4.04]}, "heaped": {"moment_of_the_cell_muB": 2.0, "highest_filled_and_lowest_empty_level_on_the_mesh_from_the_vacuum_eV": [-5.07, -3.29]}, "clean slab": {"band_edges_from_the_vacuum_on_a_2x2_mesh_through_Gamma_eV": [-6.11, -1.22]}, "D3's_part_of_heaped_less_flat_which_can_jump_with_coordination_eV": 0.15}, "lone_adatom": {"binding_against_the_free_atom_eV": {"r²SCAN+rVV10": 2.71, "PBEsol": 2.89, "rev-vdW-DF2": 2.65, "HSE06+D3(BJ)": 2.59}, "in_r²SCAN+rVV10": {"each_atom's_nearest_in_the_slab_ang": ["O 1.95"], "heights_over_the_clean_slab's_highest_atom_but_H_ang": [1.91], "largest_move_of_a_slab_atom_but_H_ang": 0.09, "bader_charge_e": -0.4, "atoms'_Hirshfeld_moments_muB": [0.0], "moment_of_the_cell_muB": 0.0, "highest_filled_and_lowest_empty_level_on_the_mesh_from_the_vacuum_eV": [-5.0, -2.87]}}, "free_atom's_unpaired_electrons": {"r²SCAN+rVV10": 2.0, "PBEsol": 2.0, "rev-vdW-DF2": 2.0, "HSE06+D3(BJ)": 2.0}, "bulk_metal_cohesive_energy_eV": {"r²SCAN+rVV10": 6.11, "PBEsol": 6.41, "rev-vdW-DF2": 5.9}, "clean_slab_in_r²SCAN+rVV10": {"band_edges_from_the_vacuum_on_a_2x2_mesh_through_Gamma_eV": [-5.46, -1.36]}, "other_runs": "Those of the lone adatom, the clean slab and the other references are in this pair's record of two atoms, and each smaller cluster's in its own.", "notes_on_the_results": {"doubts": ["The program questioned the state or energy of the free atom in PBEsol (fractionally_occupied_shell) and the free atom in rev-vdW-DF2 (fractionally_occupied_shell)."]}, "run_times": ["relaxations with a learned potential, and not DFT, 5 runs (100 atoms): 1 to 24 s each on one shared H100.", "search for a cluster's structures on the learned potential PET-MAD-S v1.6.0 (100 atoms): 401 s on 8 vCPUs (Intel Xeon).", "search for a cluster's structures on the learned potential PET-OMat-S v1.0.0 (100 atoms): 302 s on 8 vCPUs (Intel Xeon).", "r²SCAN+rVV10 points of a first look at a cluster, in the DFT code, 8 runs (100 atoms): 150 to 816 s each on 8 vCPUs (AMD EPYC, Intel Xeon).", "r²SCAN+rVV10 points of a first look at a cluster (first steps chosen on PET-MAD-S v1.6.0, corrected to them), in the DFT code, 4 runs (100 atoms): 198 to 474 s each on 8 vCPUs (AMD EPYC 9755, Intel Xeon).", "r²SCAN+rVV10 points of a first look at a cluster (first steps chosen on PET-OMat-S v1.0.0, corrected to them), in the DFT code, 8 runs (100 atoms): 184 to 472 s each on 8 vCPUs (AMD EPYC, AMD EPYC 9755, Intel Xeon).", "r²SCAN+rVV10 points that relax a cluster (first steps chosen on PET-OMat-S v1.0.0, corrected to them), in the DFT code (100 atoms): 750 s on 8 vCPUs (AMD EPYC).", "r²SCAN+rVV10 points that relax a cluster (first steps chosen on PET-MAD-S v1.6.0, corrected to them), in the DFT code (100 atoms): 176 s on 8 vCPUs (Intel Xeon).", "r²SCAN+rVV10 points that relax a cluster, in the DFT code (100 atoms): 382 s on 8 vCPUs (Intel Xeon).", "r²SCAN+rVV10 points that relax a cluster, with the search for lower states, in the DFT code (100 atoms): 670 s on 16 vCPUs (AMD EPYC).", "r²SCAN+rVV10 points that relax a cluster, with the search for lower states (first steps chosen on PET-MAD-S v1.6.0, corrected to them), in the DFT code (100 atoms): 882 s on 16 vCPUs (Intel Xeon).", "PBEsol points that relax a cluster, with the search for lower states, in the DFT code (100 atoms): 1,064 s on 16 vCPUs (Intel Xeon).", "rev-vdW-DF2 points that relax a cluster, with the search for lower states, in the DFT code (100 atoms): 963 s on 16 vCPUs (AMD EPYC 9755).", "HSE06+D3(BJ) single point of a cluster on its slab, with the search for lower states, in the DFT code, 2 runs (100 atoms): 3,058 to 3,459 s each on 32 vCPUs (AMD EPYC, AMD EPYC 9755).", "r²SCAN+rVV10 single points of a cluster lifted off its slab, with the search for lower states, in the DFT code, 2 runs (4 atoms): 311 s each on 8 vCPUs (AMD EPYC).", "PBEsol points that relax a cluster, with the search for lower states (first steps chosen on PET-MAD-S v1.6.0, corrected to them), in the DFT code (100 atoms): 278 s on 16 vCPUs (AMD EPYC).", "rev-vdW-DF2 points that relax a cluster, with the search for lower states (first steps chosen on PET-MAD-S v1.6.0, corrected to them), in the DFT code (100 atoms): 401 s on 16 vCPUs (AMD EPYC)."]}